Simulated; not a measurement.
{"formula": "CsGdBeF6", "space_group": "P2_1/m", "property": "effective masses", "method": {"name": "r²SCAN without spin–orbit coupling or phonons, as the bare bands' conductivity masses, averaged over each edge's carriers at 300 K", "program": "The DFT code and BoltzTraP2 26.3.1"}, "notes": ["A carrier's mass is the harmonic mean over directions.", "The distance to the next band is the least at one k-point, among the states within 0.1 eV of the edge.", "A density-of-states mass is that of one band with both spins which would hold as many carriers.", "Spin–orbit coupling on its heavy atoms can change the masses markedly.", "The moments are held in their order, which a real crystal may have lost at 300 K. Another order, even of nearly the same energy, can halve or double a heavy mass.", "Values are capped at 50 mₑ. A heavier mass is only rough, and the interpolation's noise can make it far too light.", "Coordinates of k are in the reciprocal axes of the conventional cell.", "The remaining notes are on the crystal's structure and ground state.", "The gap of a halide in r²SCAN is typically 25 to 35% too narrow, by our tests.", "r²SCAN can choose the wrong magnetic order, or give one to a crystal that really has none."], "caution": "Some of these results are doubtful; see the notes after them.", "structure": {"cell": {"a": 6.617, "b": 5.979, "c": 7.582, "beta": 114.88}, "sites": [["Cs", "2e", 0.1048, 0.25, 0.2297], ["Gd", "2e", 0.4031, 0.25, 0.8222], ["Be", "2e", 0.7656, 0.25, 0.5294], ["F", "2e", 0.0096, 0.25, 0.689], ["F", "2e", 0.6106, 0.25, 0.6356], ["F", "4f", 0.275, 0.5409, 0.6017], ["F", "4f", 0.3158, 0.5007, 0.0119]], "relaxed_in": "r²SCAN", "starting_structure": "a guess, made by putting other elements into another crystal's structure, and relaxing or resizing it with learned potentials"}, "values": {"electron_mass_mₑ": "over 50", "electron_masses_by_direction_mₑ": {"along b": "over 50", "at 17° from the normal to the ab plane": "over 50", "at 17° from a": "over 50"}, "electron_density_of_states_mass_mₑ": 46, "effective_density_of_conduction_states_at_300_K_per_cm3": 7.9e+21, "conduction_bottom_at": "zone-boundary point k = (0.5, 0, −0.5)", "distance_to_the_next_conduction_band_of_its_spin_eV": 0.0, "distance_to_the_conduction_bottom_of_the_other_spin_eV": 1.55, "hole_mass_mₑ": 46, "hole_masses_by_direction_mₑ": {"along b": 36, "at 10° from a": 38, "at 10° from the normal to the ab plane": "over 50"}, "hole_density_of_states_mass_mₑ": 15, "effective_density_of_valence_states_at_300_K_per_cm3": 1.5e+21, "valence_top_at": "zone-boundary point k = (0.5, 0, −0.5)", "distance_to_the_next_valence_band_of_its_spin_eV": 0.0, "distance_to_the_valence_top_of_the_other_spin_eV": 0.2}, "ground_state": {"method": "r²SCAN", "program": "dft", "energy_above_hull_meV_per_atom": 0, "magnetic_order": "ferromagnetic", "kind_of_order_is_decided_in_this_method": false}, "notes_on_the_results": {"notes": ["Electrons, whose edge lies at the zone-boundary point k = (0.5, 0, −0.5): 110 mₑ along b, 1200 at 17° from the normal to the ab plane and 3300 at 17° from a, with a harmonic mean of 280. Their density-of-states mass, that of one band with both spins which would hold as many carriers as all their valleys do, is 46.4 mₑ. At the edge's own wavevector, the next band of its spin lies 0.01 eV higher. Among the states within 0.1 eV of the edge, that vertical distance falls to zero. The other spin's edge lies about 1.55 eV higher.", "Holes, whose edge lies at the zone-boundary point k = (0.5, 0, −0.5): 35.9 mₑ along b, 38.2 at 10° from a and 92 at 10° from the normal to the ab plane, with a harmonic mean of 46.3. Their density-of-states mass, that of one band with both spins which would hold as many carriers as all their valleys do, is 15.4 mₑ. At the edge's own wavevector, the next band of its spin lies 0.04 eV lower. Among the states within 0.1 eV of the edge, that vertical distance falls to zero. The other spin's edge lies about 0.20 eV lower.", "HSE06 puts the conduction bottom in the other spin, so the electrons' masses may differ from these.", "The conduction bottom is probably gadolinium's empty 4f level, as it chiefly was in 161 of the 162 similar crystals with such heavy electrons whose edges we analysed. The electrons' masses then depend strongly on where that level falls, and in one repeat a second code's was nearly three times as heavy.", "The remaining notes are on the crystal's structure and ground state.", "The magnetic order is undecided, since the lowest states are too close to rank with confidence."], "on_the_method": {"known_error": "We have no test on magnets or on bands as narrow as its electrons' and holes', whose masses depend strongly on the functional, and whose real carriers often hop as small polarons."}}, "run_times": {"this_property": ["r²SCAN single point with band energies, 5 runs (18 atoms, 150 k-points, spin-polarised): from 16 s (bands at 1 k-point) to 67 s (bands at 320 k-points) on 16 vCPUs (Intel Xeon), summing to 3.1 min.", "BoltzTraP2, band interpolation and Boltzmann transport (18 atoms, 36 bands, 169 irreducible k-points): 9 s on 4 vCPUs (Intel Xeon).", "Together these used 51 vCPU-minutes."]}}